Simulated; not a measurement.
{"formula": "RaWN3", "space_group": "C2/m", "property": "effective masses", "method": {"name": "r²SCAN without spin–orbit coupling or phonons, as the bare bands' conductivity masses, averaged over each edge's carriers at 300 K", "program": "The DFT code and BoltzTraP2 26.3.1", "known_error": "In our tests against HSE06 with spin–orbit coupling, r²SCAN's mean masses were 8% off for the electrons of 12 semiconductors and 13% off for the holes of nine, which were mostly too light."}, "notes": ["A carrier's mass is the harmonic mean over directions.", "The distance to the next band is the least at one k-point, among the states within 0.1 eV of the edge.", "Spin–orbit coupling on its heavy atoms can change the masses markedly.", "Coordinates of k are in the reciprocal axes of the conventional cell.", "The remaining notes are on the crystal's structure and ground state.", "Nearly all the compounds of Ra from which the hull is built are copies of like elements' compounds, so a missing competing phase is likelier than usual.", "The gap in r²SCAN is typically 20 to 30% too narrow, by our tests."], "caution": "Some of these results are doubtful; see the notes after them.", "structure": {"cell": {"a": 13.785, "b": 3.942, "c": 6.695, "beta": 105.08}, "sites": [["Ra", "4i", 0.1025, 0, 0.3164], ["W", "4i", 0.3386, 0, 0.1154], ["N", "4i", 0.1902, 0, 0.9753], ["N", "4i", 0.3552, 0, 0.389], ["N", "4i", 0.4652, 0, 0.0521]], "relaxed_in": "r²SCAN", "starting_structure": "a guess, made by putting other elements into another crystal's structure, with its cell estimated from like compounds, by learned potentials and a fit to DFT's volumes"}, "values": {"electron_mass_mₑ": 2.8, "electron_masses_by_direction_mₑ": {"along b": 1.1, "at 8° from a": 9.0, "at 8° from the normal to the ab plane": 40}, "electron_density_of_states_mass_mₑ": 5.2, "effective_density_of_conduction_states_at_300_K_per_cm3": 3e+20, "conduction_bottom_at": "Γ", "distance_to_the_next_conduction_band_eV": 0.5, "hole_mass_mₑ": 2.4, "hole_masses_by_direction_mₑ": {"normal to the bc plane": 1.7, "along b": 2.4, "along c": 4.0}, "hole_density_of_states_mass_mₑ": 4.7, "effective_density_of_valence_states_at_300_K_per_cm3": 2.6e+20, "valence_top_at": "near k = (0.47, 0, −0.24)", "distance_to_the_next_valence_band_eV": 0.28}, "ground_state": {"method": "r²SCAN", "program": "dft", "energy_above_hull_meV_per_atom": 43, "magnetic_order": "none"}, "notes_on_the_results": {"notes": ["HSE06 puts the valence top at zone-boundary point k = (0.5, 0.5, −0.5), so the holes' masses may differ from these.", "The remaining notes are on the crystal's structure and ground state.", "Another structure of this formula, one built by analogy with a form of BaWN₃, in space group P2_1/c, lies 17 meV per atom below the crystal."]}, "run_times": {"this_property": ["r²SCAN single point with band energies, 2 runs (10 atoms, 72 k-points): 16 s (bands at 1 k-point) and 37 s (bands at 86 k-points) on 4 vCPUs (Intel Xeon).", "r²SCAN single point with band energies, 4 runs (10 atoms, 72 k-points): from 14 s (bands at 267 k-points) to 23 s (bands at 291 k-points) on 16 vCPUs (Intel Xeon), summing to 69 s.", "BoltzTraP2, band interpolation and Boltzmann transport (10 atoms, 3 bands, 604 irreducible k-points): 7 s on 4 vCPUs (Intel Xeon).", "Together these used 22 vCPU-minutes."]}}